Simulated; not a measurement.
{"series": "Thermal ALD on C54-TiSi₂(111) with SiH3N(CH3)2", "what_changes": "the metal's precursor", "about": "These values are gathered from the members' own records, and the series may have further members that aren't given here. A pair of members is compared in the methods that have both. The methods disagree on it if two put it in opposite orders, each by more than any stated margin, and it's otherwise too close to tell if one is within that margin. Signs are counted likewise. A percentage is null where the mean size is within the margin. Agreement between methods doesn't show that they're right.", "quantities": [{"quantity": "the lowest temperature at which the precursor by itself goes on depositing its metal, or a carbide, nitride, oxide or phosphide of it, in K", "methods_and_checks": ["Our own mean-field simulations of thermal ALD on one face of the film, every 25 °C from 50 to 650 °C, with rate constants from plane-wave DFT: rev-vdW-DF2's structures and vibrations, and each functional's single points. Doses are 10 Pa of the precursor for 2 s and 100 Pa of each co-reactant for 10 s. optB88-vdW is close kin to rev-vdW-DF2, and RPBE has no dispersion, which can give a molecule a false barrier to landing. The model has only the film's own surface and buries free carbon only where a quantity says so, so it can miss the decomposition that ends a real window. It assumes that by-products never return, so that an uphill cycle can run, that a dose of Si or B limits itself, and that just one layer of a compound film can react in a cycle, and mixes freely. It also assumes that H and a co-reactant's own species don't crowd the precursor's, though in DFT's layers they do. Many windows rest on that, so a note gives rev-vdW-DF2's value with shared crowding where it differs. Each cycle has its own list of steps, whose choice can change a carbon-bearing precursor's growth hundreds of times, and decide whether there is any. A full layer can jam, since a step's products need their whole size in it, which can give a false lack of growth. Growth can be very sensitive to those sizes: making one residue 7% smaller cut one cycle's a hundredfold, and giving fragments that differ only in H their own sizes, in place of one, moved some onsets by over 200 K, in several functionals alike. Growth counts as the film's where it's near its composition, the precursor doesn't go on depositing with its residues, and no one foreign solid stays favoured, with over one atom a nm² of its foreign elements on the face, through all the doses (in unlimited growth, the precursor's) of the last cycle, or of most of the last ones where they swing. One usually is after some dose, so a real film may be impure. Growth doesn't count as self-limited where a longer dose of the precursor, or of a co-reactant with Al or Zn, was found to raise the deposit steeply, to several layers. All four functionals put every checked deposition from a halide, a carbonyl or RuO4 too far uphill, by about half of its enthalpy's mean size, so a lack of growth, or etching, may be false even where they agree. This model missed our pass mark against published processes (70% of each outcome right, and temperatures within 50 K, better than guessing their median and 75% in order). So did an earlier version, whose cases guided its changes. It ran at its own doses, on flat faces, and is fitted to no case, but wasn't built blind to any. Growth counted, self-limited or not, at any temperature that the paper tried, unless one foreign solid stayed favoured. The figures are rev-vdW-DF2's. Its new cases are too few for a pass. Of 6 processes that grew the metal, it grew it in 3, but all of those are just old cases with one more dose. In 6 that grew an oxide or a nitride, it grew no metal, but nothing else either. For 7 precursors, its temperatures of decomposition were a mean 219 K from the published ones (42% of the absolute temperature; +162 K with its sign), or 120 K (23%; +40 K) if their carbon can become graphite, against 85 K for guessing their median. Many of the published ones are only upper bounds, and one is disputed. On the old cases, which are no test of the changes, it grew the metal in 19 of the 24 that did (RPBE in 4, and rev-vdW-DF2 in 2 if every adsorbate crowds every other), and wrongly in 3 of the 11 that didn't. It was off by 78 K (16%; +58 K) in 18 lowest reported temperatures of growth, against 47 K for guessing, and by 267 K (50%; +255 K) in 8 of decomposition, or 126 K (24%; +37 K) with graphite, against 86 K. Temperatures outside 50 to 650 °C count as those ends, and without graphite 9 of the 15 precursors didn't decompose below 650 °C. Most of the processes that grew the metal burn the ligands of Ru, Rh or Ir, and none confirms the model's growth from a chloride, or of a silicide or an aluminide. The model also missed our pass mark on published processes for Co, Cu, Ni, Pt, W and four nitrides, with no silicide or aluminide among them. They were listed beforehand, but the model was then changed after runs on closely related cycles, and a few weren't calculated. In rev-vdW-DF2 it grew the metal in 13 of 15 that did (7 if every adsorbate crowds every other, and 4 in RPBE), though two of those were only a Cu precursor's own decomposition. The count stayed at 13 until more of nitrogen's steps were added, which made it 14, but that came after these results had been seen, so the gain is no test. It grew the metal in just 2 of 12 more that had been set aside as poorer tests. It grew a conducting nitride in 2 of 10 that did, and only from 450 °C. Of 28 that gave an oxide, another nitride or nothing, it wrongly grew the conductor in 11 (4 with that crowding), and nothing in 14. With O₂ or O₃ as the only co-reactant, all 12 processes of Co, Cu, Ni and W really gave oxides, but it gave the metal in 7. It was off by a mean 122 K (23% of the absolute temperature; +89 K with its sign) in 11 lowest reported temperatures of growth, most of all on the nitrides, against 79 K for guessing their median. In 11 temperatures of decomposition, many only bounds and none on Cu or Ni, it was off by 264 K (51%; +264 K), or 135 K (26%; +84 K) with graphite, against 66 K. Those figures count as 650 °C the 2 that didn't grow below that, and the 7 that didn't decompose (1 with graphite)."], "members": [{"member": "Ti(C6H6)2", "note": "No temperature can be given in rev-vdW-DF2, r²SCAN+rVV10, optB88-vdW and RPBE. The precursor's carbon has no sink in the model's main runs, so any that stays shuts the face, and limits the growth by assumption. A lack of deposition by the precursor alone, or a window's upper end, is therefore no sign that it's stable. In the other limit, if its carbon can also become graphite with no barrier, which may be too easy, the precursor alone first goes on depositing at 425 °C in rev-vdW-DF2. Only bare C atoms and chains become graphite, so any other fragments can jam the face, and delay that by over 100 K."}, {"member": "Ti(CH3)2Cp2", "note": "No temperature can be given in rev-vdW-DF2, r²SCAN+rVV10, optB88-vdW and RPBE. The precursor's carbon has no sink in the model's main runs, so any that stays shuts the face, and limits the growth by assumption. A lack of deposition by the precursor alone, or a window's upper end, is therefore no sign that it's stable. In the other limit, if its carbon can also become graphite with no barrier, which may be too easy, the precursor alone first goes on depositing at 475 °C in rev-vdW-DF2. Only bare C atoms and chains become graphite, so any other fragments can jam the face, and delay that by over 100 K."}, {"member": "Ti(CH3)Cl3", "note": "No temperature can be given in rev-vdW-DF2, r²SCAN+rVV10, optB88-vdW and RPBE. The precursor's carbon has no sink in the model's main runs, so any that stays shuts the face, and limits the growth by assumption. A lack of deposition by the precursor alone, or a window's upper end, is therefore no sign that it's stable. In the other limit, if its carbon can also become graphite with no barrier, which may be too easy, the precursor alone first goes on depositing at 200 °C in rev-vdW-DF2. Only bare C atoms and chains become graphite, so any other fragments can jam the face, and delay that by over 100 K. Near or below the simulated amounts of C*, DFT's layers rebuild the face or react, so their saturation is unsure, and a real face may go on reacting."}, {"member": "Ti(CH3CH(CH3)O)4", "note": "No temperature can be given in rev-vdW-DF2, r²SCAN+rVV10, optB88-vdW and RPBE. The precursor's carbon has no sink in the model's main runs, so any that stays shuts the face, and limits the growth by assumption. A lack of deposition by the precursor alone, or a window's upper end, is therefore no sign that it's stable. In the other limit, if its carbon can also become graphite with no barrier, which may be too easy, the precursor alone first goes on depositing at 650 °C in rev-vdW-DF2. Only bare C atoms and chains become graphite, so any other fragments can jam the face, and delay that by over 100 K. Near or below the simulated amounts of O*, DFT's layers rebuild the face or react, so their saturation is unsure, and a real face may go on reacting."}, {"member": "Ti(N(CH3)2)2Cl2", "note": "No temperature can be given in RPBE. Any metal from the precursor by itself grows at this compound face's rates, though it would soon cover the face, so such growth may be false. The precursor's carbon has no sink in the model's main runs, so any that stays shuts the face, and limits the growth by assumption. A lack of deposition by the precursor alone, or a window's upper end, is therefore no sign that it's stable. In the other limit, if its carbon can also become graphite with no barrier, which may be too easy, the precursor alone first goes on depositing at 225 °C in rev-vdW-DF2. Only bare C atoms and chains become graphite, so any other fragments can jam the face, and delay that by over 100 K. Near or below the simulated amounts of C*, DFT's layers rebuild the face or react, so their saturation is unsure, and a real face may go on reacting.", "rev-vdW-DF2": 523.0, "r²SCAN+rVV10": 573.0, "optB88-vdW": 548.0}, {"member": "Ti(N(CH3)2)3Cp", "note": "No temperature can be given in rev-vdW-DF2, r²SCAN+rVV10, optB88-vdW and RPBE. The precursor's carbon has no sink in the model's main runs, so any that stays shuts the face, and limits the growth by assumption. A lack of deposition by the precursor alone, or a window's upper end, is therefore no sign that it's stable. In the other limit, if its carbon can also become graphite with no barrier, which may be too easy, the precursor alone first goes on depositing at 575 °C in rev-vdW-DF2. Only bare C atoms and chains become graphite, so any other fragments can jam the face, and delay that by over 100 K. Near or below the simulated amounts of C*, DFT's layers rebuild the face or react, so their saturation is unsure, and a real face may go on reacting."}, {"member": "Ti(N(CH3)2)4", "note": "No temperature can be given in RPBE. With shared crowding, 448 K. Any metal from the precursor by itself grows at this compound face's rates, though it would soon cover the face, so such growth may be false. The precursor's carbon has no sink in the model's main runs, so any that stays shuts the face, and limits the growth by assumption. A lack of deposition by the precursor alone, or a window's upper end, is therefore no sign that it's stable. In the other limit, if its carbon can also become graphite with no barrier, which may be too easy, the precursor alone first goes on depositing at 150 °C in rev-vdW-DF2. Only bare C atoms and chains become graphite, so any other fragments can jam the face, and delay that by over 100 K. Near or below the simulated amounts of C*, DFT's layers rebuild the face or react, so their saturation is unsure, and a real face may go on reacting.", "rev-vdW-DF2": 523.0, "r²SCAN+rVV10": 523.0}, {"member": "TiBr4", "note": "None up to 923 K in rev-vdW-DF2, r²SCAN+rVV10, optB88-vdW and RPBE."}, {"member": "TiCl4", "note": "None up to 923 K in rev-vdW-DF2, r²SCAN+rVV10, optB88-vdW and RPBE."}, {"member": "TiCpCl3", "note": "No temperature can be given in rev-vdW-DF2, r²SCAN+rVV10, optB88-vdW and RPBE. The precursor's carbon has no sink in the model's main runs, so any that stays shuts the face, and limits the growth by assumption. A lack of deposition by the precursor alone, or a window's upper end, is therefore no sign that it's stable. In the other limit, if its carbon can also become graphite with no barrier, which may be too easy, the precursor alone first goes on depositing at 475 °C in rev-vdW-DF2. Only bare C atoms and chains become graphite, so any other fragments can jam the face, and delay that by over 100 K."}, {"member": "TiF4", "note": "None up to 923 K in rev-vdW-DF2, r²SCAN+rVV10, optB88-vdW and RPBE. TiF3 leaves as fast as its vapour pressure in the model allows at 375 to 400 °C in r²SCAN+rVV10; 325 to 350 °C in optB88-vdW. That rate is an upper bound, and the pressure can be several powers of ten off, so any etching, onset or end of growth there is unsure."}, {"member": "TiI4", "note": "None up to 923 K in rev-vdW-DF2, r²SCAN+rVV10, optB88-vdW and RPBE."}]}, {"quantity": "the lowest temperature at which one dose of the precursor by itself leaves a C atom a nm² in broken ligands, in K", "methods_and_checks": ["Our own mean-field simulations of thermal ALD on one face of the film, every 25 °C from 50 to 650 °C, with rate constants from plane-wave DFT: rev-vdW-DF2's structures and vibrations, and each functional's single points. Doses are 10 Pa of the precursor for 2 s and 100 Pa of each co-reactant for 10 s. optB88-vdW is close kin to rev-vdW-DF2, and RPBE has no dispersion, which can give a molecule a false barrier to landing. The model has only the film's own surface and buries free carbon only where a quantity says so, so it can miss the decomposition that ends a real window. It assumes that by-products never return, so that an uphill cycle can run, that a dose of Si or B limits itself, and that just one layer of a compound film can react in a cycle, and mixes freely. It also assumes that H and a co-reactant's own species don't crowd the precursor's, though in DFT's layers they do. Many windows rest on that, so a note gives rev-vdW-DF2's value with shared crowding where it differs. Each cycle has its own list of steps, whose choice can change a carbon-bearing precursor's growth hundreds of times, and decide whether there is any. A full layer can jam, since a step's products need their whole size in it, which can give a false lack of growth. Growth can be very sensitive to those sizes: making one residue 7% smaller cut one cycle's a hundredfold, and giving fragments that differ only in H their own sizes, in place of one, moved some onsets by over 200 K, in several functionals alike. Growth counts as the film's where it's near its composition, the precursor doesn't go on depositing with its residues, and no one foreign solid stays favoured, with over one atom a nm² of its foreign elements on the face, through all the doses (in unlimited growth, the precursor's) of the last cycle, or of most of the last ones where they swing. One usually is after some dose, so a real film may be impure. Growth doesn't count as self-limited where a longer dose of the precursor, or of a co-reactant with Al or Zn, was found to raise the deposit steeply, to several layers. All four functionals put every checked deposition from a halide, a carbonyl or RuO4 too far uphill, by about half of its enthalpy's mean size, so a lack of growth, or etching, may be false even where they agree. This model missed our pass mark against published processes (70% of each outcome right, and temperatures within 50 K, better than guessing their median and 75% in order). So did an earlier version, whose cases guided its changes. It ran at its own doses, on flat faces, and is fitted to no case, but wasn't built blind to any. Growth counted, self-limited or not, at any temperature that the paper tried, unless one foreign solid stayed favoured. The figures are rev-vdW-DF2's. Its new cases are too few for a pass. Of 6 processes that grew the metal, it grew it in 3, but all of those are just old cases with one more dose. In 6 that grew an oxide or a nitride, it grew no metal, but nothing else either. For 7 precursors, its temperatures of decomposition were a mean 219 K from the published ones (42% of the absolute temperature; +162 K with its sign), or 120 K (23%; +40 K) if their carbon can become graphite, against 85 K for guessing their median. Many of the published ones are only upper bounds, and one is disputed. On the old cases, which are no test of the changes, it grew the metal in 19 of the 24 that did (RPBE in 4, and rev-vdW-DF2 in 2 if every adsorbate crowds every other), and wrongly in 3 of the 11 that didn't. It was off by 78 K (16%; +58 K) in 18 lowest reported temperatures of growth, against 47 K for guessing, and by 267 K (50%; +255 K) in 8 of decomposition, or 126 K (24%; +37 K) with graphite, against 86 K. Temperatures outside 50 to 650 °C count as those ends, and without graphite 9 of the 15 precursors didn't decompose below 650 °C. Most of the processes that grew the metal burn the ligands of Ru, Rh or Ir, and none confirms the model's growth from a chloride, or of a silicide or an aluminide. The model also missed our pass mark on published processes for Co, Cu, Ni, Pt, W and four nitrides, with no silicide or aluminide among them. They were listed beforehand, but the model was then changed after runs on closely related cycles, and a few weren't calculated. In rev-vdW-DF2 it grew the metal in 13 of 15 that did (7 if every adsorbate crowds every other, and 4 in RPBE), though two of those were only a Cu precursor's own decomposition. The count stayed at 13 until more of nitrogen's steps were added, which made it 14, but that came after these results had been seen, so the gain is no test. It grew the metal in just 2 of 12 more that had been set aside as poorer tests. It grew a conducting nitride in 2 of 10 that did, and only from 450 °C. Of 28 that gave an oxide, another nitride or nothing, it wrongly grew the conductor in 11 (4 with that crowding), and nothing in 14. With O₂ or O₃ as the only co-reactant, all 12 processes of Co, Cu, Ni and W really gave oxides, but it gave the metal in 7. It was off by a mean 122 K (23% of the absolute temperature; +89 K with its sign) in 11 lowest reported temperatures of growth, most of all on the nitrides, against 79 K for guessing their median. In 11 temperatures of decomposition, many only bounds and none on Cu or Ni, it was off by 264 K (51%; +264 K), or 135 K (26%; +84 K) with graphite, against 66 K. Those figures count as 650 °C the 2 that didn't grow below that, and the 7 that didn't decompose (1 with graphite)."], "members": [{"member": "Ti(C6H6)2", "note": "None up to 923 K in RPBE. Perhaps lower in rev-vdW-DF2, r²SCAN+rVV10 and optB88-vdW. The precursor's carbon has no sink in the model's main runs, so any that stays shuts the face, and limits the growth by assumption. A lack of deposition by the precursor alone, or a window's upper end, is therefore no sign that it's stable. In the other limit, if its carbon can also become graphite with no barrier, which may be too easy, the precursor alone first goes on depositing at 425 °C in rev-vdW-DF2. Only bare C atoms and chains become graphite, so any other fragments can jam the face, and delay that by over 100 K.", "rev-vdW-DF2": 323.0, "r²SCAN+rVV10": 323.0, "optB88-vdW": 323.0}, {"member": "Ti(CH3)2Cp2", "note": "None up to 923 K in RPBE. Perhaps lower in rev-vdW-DF2, r²SCAN+rVV10 and optB88-vdW. The precursor's carbon has no sink in the model's main runs, so any that stays shuts the face, and limits the growth by assumption. A lack of deposition by the precursor alone, or a window's upper end, is therefore no sign that it's stable. In the other limit, if its carbon can also become graphite with no barrier, which may be too easy, the precursor alone first goes on depositing at 475 °C in rev-vdW-DF2. Only bare C atoms and chains become graphite, so any other fragments can jam the face, and delay that by over 100 K.", "rev-vdW-DF2": 323.0, "r²SCAN+rVV10": 323.0, "optB88-vdW": 323.0}, {"member": "Ti(CH3)Cl3", "note": "None up to 923 K in RPBE. Perhaps lower in rev-vdW-DF2, r²SCAN+rVV10 and optB88-vdW. The precursor's carbon has no sink in the model's main runs, so any that stays shuts the face, and limits the growth by assumption. A lack of deposition by the precursor alone, or a window's upper end, is therefore no sign that it's stable. In the other limit, if its carbon can also become graphite with no barrier, which may be too easy, the precursor alone first goes on depositing at 200 °C in rev-vdW-DF2. Only bare C atoms and chains become graphite, so any other fragments can jam the face, and delay that by over 100 K. Near or below the simulated amounts of C*, DFT's layers rebuild the face or react, so their saturation is unsure, and a real face may go on reacting.", "rev-vdW-DF2": 323.0, "r²SCAN+rVV10": 323.0, "optB88-vdW": 323.0}, {"member": "Ti(CH3CH(CH3)O)4", "note": "None up to 923 K in RPBE. With shared crowding, 398 K. The precursor's carbon has no sink in the model's main runs, so any that stays shuts the face, and limits the growth by assumption. A lack of deposition by the precursor alone, or a window's upper end, is therefore no sign that it's stable. In the other limit, if its carbon can also become graphite with no barrier, which may be too easy, the precursor alone first goes on depositing at 650 °C in rev-vdW-DF2. Only bare C atoms and chains become graphite, so any other fragments can jam the face, and delay that by over 100 K. Near or below the simulated amounts of O*, DFT's layers rebuild the face or react, so their saturation is unsure, and a real face may go on reacting.", "rev-vdW-DF2": 373.0, "r²SCAN+rVV10": 398.0, "optB88-vdW": 398.0}, {"member": "Ti(N(CH3)2)2Cl2", "note": "None up to 923 K in RPBE. With shared crowding, 398 K. Any metal from the precursor by itself grows at this compound face's rates, though it would soon cover the face, so such growth may be false. The precursor's carbon has no sink in the model's main runs, so any that stays shuts the face, and limits the growth by assumption. A lack of deposition by the precursor alone, or a window's upper end, is therefore no sign that it's stable. In the other limit, if its carbon can also become graphite with no barrier, which may be too easy, the precursor alone first goes on depositing at 225 °C in rev-vdW-DF2. Only bare C atoms and chains become graphite, so any other fragments can jam the face, and delay that by over 100 K. Near or below the simulated amounts of C*, DFT's layers rebuild the face or react, so their saturation is unsure, and a real face may go on reacting.", "rev-vdW-DF2": 373.0, "r²SCAN+rVV10": 423.0, "optB88-vdW": 423.0}, {"member": "Ti(N(CH3)2)3Cp", "note": "None up to 923 K in RPBE. With shared crowding, 423 K. The precursor's carbon has no sink in the model's main runs, so any that stays shuts the face, and limits the growth by assumption. A lack of deposition by the precursor alone, or a window's upper end, is therefore no sign that it's stable. In the other limit, if its carbon can also become graphite with no barrier, which may be too easy, the precursor alone first goes on depositing at 575 °C in rev-vdW-DF2. Only bare C atoms and chains become graphite, so any other fragments can jam the face, and delay that by over 100 K. Near or below the simulated amounts of C*, DFT's layers rebuild the face or react, so their saturation is unsure, and a real face may go on reacting.", "rev-vdW-DF2": 398.0, "r²SCAN+rVV10": 423.0, "optB88-vdW": 423.0}, {"member": "Ti(N(CH3)2)4", "note": "None up to 923 K in RPBE. Perhaps lower in rev-vdW-DF2 and optB88-vdW. Any metal from the precursor by itself grows at this compound face's rates, though it would soon cover the face, so such growth may be false. The precursor's carbon has no sink in the model's main runs, so any that stays shuts the face, and limits the growth by assumption. A lack of deposition by the precursor alone, or a window's upper end, is therefore no sign that it's stable. In the other limit, if its carbon can also become graphite with no barrier, which may be too easy, the precursor alone first goes on depositing at 150 °C in rev-vdW-DF2. Only bare C atoms and chains become graphite, so any other fragments can jam the face, and delay that by over 100 K. Near or below the simulated amounts of C*, DFT's layers rebuild the face or react, so their saturation is unsure, and a real face may go on reacting.", "rev-vdW-DF2": 323.0, "r²SCAN+rVV10": 348.0, "optB88-vdW": 323.0}, {"member": "TiCpCl3", "note": "None up to 923 K in RPBE. The precursor's carbon has no sink in the model's main runs, so any that stays shuts the face, and limits the growth by assumption. A lack of deposition by the precursor alone, or a window's upper end, is therefore no sign that it's stable. In the other limit, if its carbon can also become graphite with no barrier, which may be too easy, the precursor alone first goes on depositing at 475 °C in rev-vdW-DF2. Only bare C atoms and chains become graphite, so any other fragments can jam the face, and delay that by over 100 K.", "rev-vdW-DF2": 623.0, "r²SCAN+rVV10": 648.0}]}, {"quantity": "the lowest temperature at which the precursor by itself goes on depositing if its carbon can also become graphite with no barrier, in K", "methods_and_checks": ["Our own mean-field simulations of thermal ALD on one face of the film, every 25 °C from 50 to 650 °C, with rate constants from plane-wave DFT: rev-vdW-DF2's structures and vibrations, and each functional's single points. Doses are 10 Pa of the precursor for 2 s and 100 Pa of each co-reactant for 10 s. optB88-vdW is close kin to rev-vdW-DF2, and RPBE has no dispersion, which can give a molecule a false barrier to landing. The model has only the film's own surface and buries free carbon only where a quantity says so, so it can miss the decomposition that ends a real window. It assumes that by-products never return, so that an uphill cycle can run, that a dose of Si or B limits itself, and that just one layer of a compound film can react in a cycle, and mixes freely. It also assumes that H and a co-reactant's own species don't crowd the precursor's, though in DFT's layers they do. Many windows rest on that, so a note gives rev-vdW-DF2's value with shared crowding where it differs. Each cycle has its own list of steps, whose choice can change a carbon-bearing precursor's growth hundreds of times, and decide whether there is any. A full layer can jam, since a step's products need their whole size in it, which can give a false lack of growth. Growth can be very sensitive to those sizes: making one residue 7% smaller cut one cycle's a hundredfold, and giving fragments that differ only in H their own sizes, in place of one, moved some onsets by over 200 K, in several functionals alike. Growth counts as the film's where it's near its composition, the precursor doesn't go on depositing with its residues, and no one foreign solid stays favoured, with over one atom a nm² of its foreign elements on the face, through all the doses (in unlimited growth, the precursor's) of the last cycle, or of most of the last ones where they swing. One usually is after some dose, so a real film may be impure. Growth doesn't count as self-limited where a longer dose of the precursor, or of a co-reactant with Al or Zn, was found to raise the deposit steeply, to several layers. All four functionals put every checked deposition from a halide, a carbonyl or RuO4 too far uphill, by about half of its enthalpy's mean size, so a lack of growth, or etching, may be false even where they agree. This model missed our pass mark against published processes (70% of each outcome right, and temperatures within 50 K, better than guessing their median and 75% in order). So did an earlier version, whose cases guided its changes. It ran at its own doses, on flat faces, and is fitted to no case, but wasn't built blind to any. Growth counted, self-limited or not, at any temperature that the paper tried, unless one foreign solid stayed favoured. The figures are rev-vdW-DF2's. Its new cases are too few for a pass. Of 6 processes that grew the metal, it grew it in 3, but all of those are just old cases with one more dose. In 6 that grew an oxide or a nitride, it grew no metal, but nothing else either. For 7 precursors, its temperatures of decomposition were a mean 219 K from the published ones (42% of the absolute temperature; +162 K with its sign), or 120 K (23%; +40 K) if their carbon can become graphite, against 85 K for guessing their median. Many of the published ones are only upper bounds, and one is disputed. On the old cases, which are no test of the changes, it grew the metal in 19 of the 24 that did (RPBE in 4, and rev-vdW-DF2 in 2 if every adsorbate crowds every other), and wrongly in 3 of the 11 that didn't. It was off by 78 K (16%; +58 K) in 18 lowest reported temperatures of growth, against 47 K for guessing, and by 267 K (50%; +255 K) in 8 of decomposition, or 126 K (24%; +37 K) with graphite, against 86 K. Temperatures outside 50 to 650 °C count as those ends, and without graphite 9 of the 15 precursors didn't decompose below 650 °C. Most of the processes that grew the metal burn the ligands of Ru, Rh or Ir, and none confirms the model's growth from a chloride, or of a silicide or an aluminide. The model also missed our pass mark on published processes for Co, Cu, Ni, Pt, W and four nitrides, with no silicide or aluminide among them. They were listed beforehand, but the model was then changed after runs on closely related cycles, and a few weren't calculated. In rev-vdW-DF2 it grew the metal in 13 of 15 that did (7 if every adsorbate crowds every other, and 4 in RPBE), though two of those were only a Cu precursor's own decomposition. The count stayed at 13 until more of nitrogen's steps were added, which made it 14, but that came after these results had been seen, so the gain is no test. It grew the metal in just 2 of 12 more that had been set aside as poorer tests. It grew a conducting nitride in 2 of 10 that did, and only from 450 °C. Of 28 that gave an oxide, another nitride or nothing, it wrongly grew the conductor in 11 (4 with that crowding), and nothing in 14. With O₂ or O₃ as the only co-reactant, all 12 processes of Co, Cu, Ni and W really gave oxides, but it gave the metal in 7. It was off by a mean 122 K (23% of the absolute temperature; +89 K with its sign) in 11 lowest reported temperatures of growth, most of all on the nitrides, against 79 K for guessing their median. In 11 temperatures of decomposition, many only bounds and none on Cu or Ni, it was off by 264 K (51%; +264 K), or 135 K (26%; +84 K) with graphite, against 66 K. Those figures count as 650 °C the 2 that didn't grow below that, and the 7 that didn't decompose (1 with graphite)."], "members": [{"member": "Ti(C6H6)2", "note": "No temperature can be given in RPBE. The precursor's carbon has no sink in the model's main runs, so any that stays shuts the face, and limits the growth by assumption. A lack of deposition by the precursor alone, or a window's upper end, is therefore no sign that it's stable. In the other limit, if its carbon can also become graphite with no barrier, which may be too easy, the precursor alone first goes on depositing at 425 °C in rev-vdW-DF2. Only bare C atoms and chains become graphite, so any other fragments can jam the face, and delay that by over 100 K.", "rev-vdW-DF2": 698.0, "r²SCAN+rVV10": 748.0, "optB88-vdW": 723.0}, {"member": "Ti(CH3)2Cp2", "note": "No temperature can be given in RPBE. The precursor's carbon has no sink in the model's main runs, so any that stays shuts the face, and limits the growth by assumption. A lack of deposition by the precursor alone, or a window's upper end, is therefore no sign that it's stable. In the other limit, if its carbon can also become graphite with no barrier, which may be too easy, the precursor alone first goes on depositing at 475 °C in rev-vdW-DF2. Only bare C atoms and chains become graphite, so any other fragments can jam the face, and delay that by over 100 K.", "rev-vdW-DF2": 748.0, "r²SCAN+rVV10": 748.0, "optB88-vdW": 723.0}, {"member": "Ti(CH3)Cl3", "note": "No temperature can be given in RPBE. The precursor's carbon has no sink in the model's main runs, so any that stays shuts the face, and limits the growth by assumption. A lack of deposition by the precursor alone, or a window's upper end, is therefore no sign that it's stable. In the other limit, if its carbon can also become graphite with no barrier, which may be too easy, the precursor alone first goes on depositing at 200 °C in rev-vdW-DF2. Only bare C atoms and chains become graphite, so any other fragments can jam the face, and delay that by over 100 K. Near or below the simulated amounts of C*, DFT's layers rebuild the face or react, so their saturation is unsure, and a real face may go on reacting.", "r²SCAN+rVV10": 523.0}, {"member": "Ti(CH3CH(CH3)O)4", "note": "No temperature can be given in r²SCAN+rVV10, optB88-vdW and RPBE. With shared crowding, none. The precursor's carbon has no sink in the model's main runs, so any that stays shuts the face, and limits the growth by assumption. A lack of deposition by the precursor alone, or a window's upper end, is therefore no sign that it's stable. In the other limit, if its carbon can also become graphite with no barrier, which may be too easy, the precursor alone first goes on depositing at 650 °C in rev-vdW-DF2. Only bare C atoms and chains become graphite, so any other fragments can jam the face, and delay that by over 100 K. Near or below the simulated amounts of O*, DFT's layers rebuild the face or react, so their saturation is unsure, and a real face may go on reacting.", "rev-vdW-DF2": 923.0}, {"member": "Ti(N(CH3)2)2Cl2", "note": "No temperature can be given in RPBE. Any metal from the precursor by itself grows at this compound face's rates, though it would soon cover the face, so such growth may be false. The precursor's carbon has no sink in the model's main runs, so any that stays shuts the face, and limits the growth by assumption. A lack of deposition by the precursor alone, or a window's upper end, is therefore no sign that it's stable. In the other limit, if its carbon can also become graphite with no barrier, which may be too easy, the precursor alone first goes on depositing at 225 °C in rev-vdW-DF2. Only bare C atoms and chains become graphite, so any other fragments can jam the face, and delay that by over 100 K. Near or below the simulated amounts of C*, DFT's layers rebuild the face or react, so their saturation is unsure, and a real face may go on reacting.", "rev-vdW-DF2": 498.0, "r²SCAN+rVV10": 523.0, "optB88-vdW": 498.0}, {"member": "Ti(N(CH3)2)3Cp", "note": "No temperature can be given in RPBE. With shared crowding, none. The precursor's carbon has no sink in the model's main runs, so any that stays shuts the face, and limits the growth by assumption. A lack of deposition by the precursor alone, or a window's upper end, is therefore no sign that it's stable. In the other limit, if its carbon can also become graphite with no barrier, which may be too easy, the precursor alone first goes on depositing at 575 °C in rev-vdW-DF2. Only bare C atoms and chains become graphite, so any other fragments can jam the face, and delay that by over 100 K. Near or below the simulated amounts of C*, DFT's layers rebuild the face or react, so their saturation is unsure, and a real face may go on reacting.", "rev-vdW-DF2": 848.0, "r²SCAN+rVV10": 773.0, "optB88-vdW": 723.0}, {"member": "Ti(N(CH3)2)4", "note": "No temperature can be given in RPBE. Any metal from the precursor by itself grows at this compound face's rates, though it would soon cover the face, so such growth may be false. The precursor's carbon has no sink in the model's main runs, so any that stays shuts the face, and limits the growth by assumption. A lack of deposition by the precursor alone, or a window's upper end, is therefore no sign that it's stable. In the other limit, if its carbon can also become graphite with no barrier, which may be too easy, the precursor alone first goes on depositing at 150 °C in rev-vdW-DF2. Only bare C atoms and chains become graphite, so any other fragments can jam the face, and delay that by over 100 K. Near or below the simulated amounts of C*, DFT's layers rebuild the face or react, so their saturation is unsure, and a real face may go on reacting.", "rev-vdW-DF2": 423.0, "r²SCAN+rVV10": 448.0, "optB88-vdW": 423.0}, {"member": "TiCpCl3", "note": "No temperature can be given in RPBE. With shared crowding, 923 K. The precursor's carbon has no sink in the model's main runs, so any that stays shuts the face, and limits the growth by assumption. A lack of deposition by the precursor alone, or a window's upper end, is therefore no sign that it's stable. In the other limit, if its carbon can also become graphite with no barrier, which may be too easy, the precursor alone first goes on depositing at 475 °C in rev-vdW-DF2. Only bare C atoms and chains become graphite, so any other fragments can jam the face, and delay that by over 100 K.", "rev-vdW-DF2": 748.0, "r²SCAN+rVV10": 773.0, "optB88-vdW": 723.0}]}, {"quantity": "the width of the film's window of self-limited growth up to 400 °C, in K (25 for each temperature in it)", "methods_and_checks": ["Our own mean-field simulations of thermal ALD on one face of the film, every 25 °C from 50 to 650 °C, with rate constants from plane-wave DFT: rev-vdW-DF2's structures and vibrations, and each functional's single points. Doses are 10 Pa of the precursor for 2 s and 100 Pa of each co-reactant for 10 s. optB88-vdW is close kin to rev-vdW-DF2, and RPBE has no dispersion, which can give a molecule a false barrier to landing. The model has only the film's own surface and buries free carbon only where a quantity says so, so it can miss the decomposition that ends a real window. It assumes that by-products never return, so that an uphill cycle can run, that a dose of Si or B limits itself, and that just one layer of a compound film can react in a cycle, and mixes freely. It also assumes that H and a co-reactant's own species don't crowd the precursor's, though in DFT's layers they do. Many windows rest on that, so a note gives rev-vdW-DF2's value with shared crowding where it differs. Each cycle has its own list of steps, whose choice can change a carbon-bearing precursor's growth hundreds of times, and decide whether there is any. A full layer can jam, since a step's products need their whole size in it, which can give a false lack of growth. Growth can be very sensitive to those sizes: making one residue 7% smaller cut one cycle's a hundredfold, and giving fragments that differ only in H their own sizes, in place of one, moved some onsets by over 200 K, in several functionals alike. Growth counts as the film's where it's near its composition, the precursor doesn't go on depositing with its residues, and no one foreign solid stays favoured, with over one atom a nm² of its foreign elements on the face, through all the doses (in unlimited growth, the precursor's) of the last cycle, or of most of the last ones where they swing. One usually is after some dose, so a real film may be impure. Growth doesn't count as self-limited where a longer dose of the precursor, or of a co-reactant with Al or Zn, was found to raise the deposit steeply, to several layers. All four functionals put every checked deposition from a halide, a carbonyl or RuO4 too far uphill, by about half of its enthalpy's mean size, so a lack of growth, or etching, may be false even where they agree. This model missed our pass mark against published processes (70% of each outcome right, and temperatures within 50 K, better than guessing their median and 75% in order). So did an earlier version, whose cases guided its changes. It ran at its own doses, on flat faces, and is fitted to no case, but wasn't built blind to any. Growth counted, self-limited or not, at any temperature that the paper tried, unless one foreign solid stayed favoured. The figures are rev-vdW-DF2's. Its new cases are too few for a pass. Of 6 processes that grew the metal, it grew it in 3, but all of those are just old cases with one more dose. In 6 that grew an oxide or a nitride, it grew no metal, but nothing else either. For 7 precursors, its temperatures of decomposition were a mean 219 K from the published ones (42% of the absolute temperature; +162 K with its sign), or 120 K (23%; +40 K) if their carbon can become graphite, against 85 K for guessing their median. Many of the published ones are only upper bounds, and one is disputed. On the old cases, which are no test of the changes, it grew the metal in 19 of the 24 that did (RPBE in 4, and rev-vdW-DF2 in 2 if every adsorbate crowds every other), and wrongly in 3 of the 11 that didn't. It was off by 78 K (16%; +58 K) in 18 lowest reported temperatures of growth, against 47 K for guessing, and by 267 K (50%; +255 K) in 8 of decomposition, or 126 K (24%; +37 K) with graphite, against 86 K. Temperatures outside 50 to 650 °C count as those ends, and without graphite 9 of the 15 precursors didn't decompose below 650 °C. Most of the processes that grew the metal burn the ligands of Ru, Rh or Ir, and none confirms the model's growth from a chloride, or of a silicide or an aluminide. The model also missed our pass mark on published processes for Co, Cu, Ni, Pt, W and four nitrides, with no silicide or aluminide among them. They were listed beforehand, but the model was then changed after runs on closely related cycles, and a few weren't calculated. In rev-vdW-DF2 it grew the metal in 13 of 15 that did (7 if every adsorbate crowds every other, and 4 in RPBE), though two of those were only a Cu precursor's own decomposition. The count stayed at 13 until more of nitrogen's steps were added, which made it 14, but that came after these results had been seen, so the gain is no test. It grew the metal in just 2 of 12 more that had been set aside as poorer tests. It grew a conducting nitride in 2 of 10 that did, and only from 450 °C. Of 28 that gave an oxide, another nitride or nothing, it wrongly grew the conductor in 11 (4 with that crowding), and nothing in 14. With O₂ or O₃ as the only co-reactant, all 12 processes of Co, Cu, Ni and W really gave oxides, but it gave the metal in 7. It was off by a mean 122 K (23% of the absolute temperature; +89 K with its sign) in 11 lowest reported temperatures of growth, most of all on the nitrides, against 79 K for guessing their median. In 11 temperatures of decomposition, many only bounds and none on Cu or Ni, it was off by 264 K (51%; +264 K), or 135 K (26%; +84 K) with graphite, against 66 K. Those figures count as 650 °C the 2 that didn't grow below that, and the 7 that didn't decompose (1 with graphite)."], "members": [{"member": "Ti(C6H6)2", "note": "The precursor's carbon has no sink in the model's main runs, so any that stays shuts the face, and limits the growth by assumption. A lack of deposition by the precursor alone, or a window's upper end, is therefore no sign that it's stable. In the other limit, if its carbon can also become graphite with no barrier, which may be too easy, the precursor alone first goes on depositing at 425 °C in rev-vdW-DF2. Only bare C atoms and chains become graphite, so any other fragments can jam the face, and delay that by over 100 K. Near or below the simulated amounts of Si*, DFT's layers rebuild the face or react, so their saturation is unsure, and a real face may go on reacting.", "rev-vdW-DF2": 0.0, "r²SCAN+rVV10": 0.0, "optB88-vdW": 0.0, "RPBE": 0.0}, {"member": "Ti(CH3)2Cp2", "note": "The precursor's carbon has no sink in the model's main runs, so any that stays shuts the face, and limits the growth by assumption. A lack of deposition by the precursor alone, or a window's upper end, is therefore no sign that it's stable. In the other limit, if its carbon can also become graphite with no barrier, which may be too easy, the precursor alone first goes on depositing at 475 °C in rev-vdW-DF2. Only bare C atoms and chains become graphite, so any other fragments can jam the face, and delay that by over 100 K. Near or below the simulated amounts of Si*, DFT's layers rebuild the face or react, so their saturation is unsure, and a real face may go on reacting.", "rev-vdW-DF2": 0.0, "r²SCAN+rVV10": 0.0, "optB88-vdW": 0.0, "RPBE": 0.0}, {"member": "Ti(CH3)Cl3", "note": "The precursor's carbon has no sink in the model's main runs, so any that stays shuts the face, and limits the growth by assumption. A lack of deposition by the precursor alone, or a window's upper end, is therefore no sign that it's stable. In the other limit, if its carbon can also become graphite with no barrier, which may be too easy, the precursor alone first goes on depositing at 200 °C in rev-vdW-DF2. Only bare C atoms and chains become graphite, so any other fragments can jam the face, and delay that by over 100 K. Near or below the simulated amounts of C* and Si*, DFT's layers rebuild the face or react, so their saturation is unsure, and a real face may go on reacting.", "rev-vdW-DF2": 0.0, "r²SCAN+rVV10": 0.0, "optB88-vdW": 0.0, "RPBE": 0.0}, {"member": "Ti(CH3CH(CH3)O)4", "note": "The precursor's carbon has no sink in the model's main runs, so any that stays shuts the face, and limits the growth by assumption. A lack of deposition by the precursor alone, or a window's upper end, is therefore no sign that it's stable. In the other limit, if its carbon can also become graphite with no barrier, which may be too easy, the precursor alone first goes on depositing at 650 °C in rev-vdW-DF2. Only bare C atoms and chains become graphite, so any other fragments can jam the face, and delay that by over 100 K. Near or below the simulated amounts of O* and Si*, DFT's layers rebuild the face or react, so their saturation is unsure, and a real face may go on reacting.", "rev-vdW-DF2": 0.0, "r²SCAN+rVV10": 0.0, "optB88-vdW": 0.0, "RPBE": 0.0}, {"member": "Ti(N(CH3)2)2Cl2", "note": "Any metal from the precursor by itself grows at this compound face's rates, though it would soon cover the face, so such growth may be false. The precursor's carbon has no sink in the model's main runs, so any that stays shuts the face, and limits the growth by assumption. A lack of deposition by the precursor alone, or a window's upper end, is therefore no sign that it's stable. In the other limit, if its carbon can also become graphite with no barrier, which may be too easy, the precursor alone first goes on depositing at 225 °C in rev-vdW-DF2. Only bare C atoms and chains become graphite, so any other fragments can jam the face, and delay that by over 100 K. Near or below the simulated amounts of C* and Si*, DFT's layers rebuild the face or react, so their saturation is unsure, and a real face may go on reacting.", "rev-vdW-DF2": 0.0, "r²SCAN+rVV10": 0.0, "optB88-vdW": 0.0, "RPBE": 0.0}, {"member": "Ti(N(CH3)2)3Cp", "note": "The precursor's carbon has no sink in the model's main runs, so any that stays shuts the face, and limits the growth by assumption. A lack of deposition by the precursor alone, or a window's upper end, is therefore no sign that it's stable. In the other limit, if its carbon can also become graphite with no barrier, which may be too easy, the precursor alone first goes on depositing at 575 °C in rev-vdW-DF2. Only bare C atoms and chains become graphite, so any other fragments can jam the face, and delay that by over 100 K. Near or below the simulated amounts of C* and Si*, DFT's layers rebuild the face or react, so their saturation is unsure, and a real face may go on reacting.", "rev-vdW-DF2": 0.0, "r²SCAN+rVV10": 0.0, "optB88-vdW": 0.0, "RPBE": 0.0}, {"member": "Ti(N(CH3)2)4", "note": "Any metal from the precursor by itself grows at this compound face's rates, though it would soon cover the face, so such growth may be false. The precursor's carbon has no sink in the model's main runs, so any that stays shuts the face, and limits the growth by assumption. A lack of deposition by the precursor alone, or a window's upper end, is therefore no sign that it's stable. In the other limit, if its carbon can also become graphite with no barrier, which may be too easy, the precursor alone first goes on depositing at 150 °C in rev-vdW-DF2. Only bare C atoms and chains become graphite, so any other fragments can jam the face, and delay that by over 100 K. Near or below the simulated amounts of C* and Si*, DFT's layers rebuild the face or react, so their saturation is unsure, and a real face may go on reacting.", "rev-vdW-DF2": 0.0, "r²SCAN+rVV10": 0.0, "optB88-vdW": 0.0, "RPBE": 0.0}, {"member": "TiBr4", "note": "Near or below the simulated amounts of C* and Si*, DFT's layers rebuild the face or react, so their saturation is unsure, and a real face may go on reacting.", "rev-vdW-DF2": 0.0, "r²SCAN+rVV10": 0.0, "optB88-vdW": 0.0, "RPBE": 0.0}, {"member": "TiCl4", "note": "Near or below the simulated amounts of C* and Si*, DFT's layers rebuild the face or react, so their saturation is unsure, and a real face may go on reacting.", "rev-vdW-DF2": 0.0, "r²SCAN+rVV10": 0.0, "optB88-vdW": 0.0, "RPBE": 0.0}, {"member": "TiCpCl3", "note": "The precursor's carbon has no sink in the model's main runs, so any that stays shuts the face, and limits the growth by assumption. A lack of deposition by the precursor alone, or a window's upper end, is therefore no sign that it's stable. In the other limit, if its carbon can also become graphite with no barrier, which may be too easy, the precursor alone first goes on depositing at 475 °C in rev-vdW-DF2. Only bare C atoms and chains become graphite, so any other fragments can jam the face, and delay that by over 100 K. Near or below the simulated amounts of Si*, DFT's layers rebuild the face or react, so their saturation is unsure, and a real face may go on reacting.", "rev-vdW-DF2": 0.0, "r²SCAN+rVV10": 0.0, "optB88-vdW": 0.0, "RPBE": 0.0}, {"member": "TiF4", "note": "TiF3 leaves as fast as its vapour pressure in the model allows at 375 to 425 °C in r²SCAN+rVV10; 325 to 350 °C in optB88-vdW. That rate is an upper bound, and the pressure can be several powers of ten off, so any etching, onset or end of growth there is unsure. Near or below the simulated amounts of C* and Si*, DFT's layers rebuild the face or react, so their saturation is unsure, and a real face may go on reacting.", "rev-vdW-DF2": 0.0, "r²SCAN+rVV10": 0.0, "optB88-vdW": 0.0, "RPBE": 0.0}, {"member": "TiI4", "note": "Near or below the simulated amounts of C* and Si*, DFT's layers rebuild the face or react, so their saturation is unsure, and a real face may go on reacting.", "rev-vdW-DF2": 0.0, "r²SCAN+rVV10": 0.0, "optB88-vdW": 0.0, "RPBE": 0.0}], "agreement": {"margin": 25.0, "all methods but RPBE": {"on_each_member's_sign": {"agree": 0, "disagree": 0, "too_close_to_tell": 12}, "on_each_pair's_order": {"agree": 0, "disagree": 0, "too_close_to_tell": 66}}, "all methods": {"on_each_member's_sign": {"agree": 0, "disagree": 0, "too_close_to_tell": 12}, "on_each_pair's_order": {"agree": 0, "disagree": 0, "too_close_to_tell": 66}}, "r²SCAN+rVV10 against rev-vdW-DF2": {"on_each_member's_sign": {"agree": 0, "disagree": 0, "too_close_to_tell": 12}, "on_each_pair's_order": {"agree": 0, "disagree": 0, "too_close_to_tell": 66}, "mean_difference": 0.0, "mean_absolute_difference_as_percent_of_the_mean_size": null, "mean_absolute_difference_in_changes_between_members_as_percent_of_their_mean_size": null}, "optB88-vdW against rev-vdW-DF2": {"on_each_member's_sign": {"agree": 0, "disagree": 0, "too_close_to_tell": 12}, "on_each_pair's_order": {"agree": 0, "disagree": 0, "too_close_to_tell": 66}, "mean_difference": 0.0, "mean_absolute_difference_as_percent_of_the_mean_size": null, "mean_absolute_difference_in_changes_between_members_as_percent_of_their_mean_size": null}, "RPBE against rev-vdW-DF2": {"on_each_member's_sign": {"agree": 0, "disagree": 0, "too_close_to_tell": 12}, "on_each_pair's_order": {"agree": 0, "disagree": 0, "too_close_to_tell": 66}, "mean_difference": 0.0, "mean_absolute_difference_as_percent_of_the_mean_size": null, "mean_absolute_difference_in_changes_between_members_as_percent_of_their_mean_size": null}}}]}